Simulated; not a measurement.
{"series": "Wet etching of Si(OH)₃–OH by water", "what_changes": "the number of explicit waters", "about": "These values are gathered from the members' own records, and the series may have further members that aren't given here. A pair of members is compared in the methods that have both. The methods disagree on it if two put it in opposite orders, each by more than any stated margin, and it's otherwise too close to tell if one is within that margin. Signs are counted likewise. A percentage is null where the mean size is within the margin. Agreement between methods doesn't show that they're right.", "quantities": [{"quantity": "the free-energy barrier at 25 °C, in kJ/mol, as the largest rise from the separate reactants, their complex or an intermediate", "methods_and_checks": ["Each cluster is a free molecule, whose name gives the bond that breaks after a dash, or as atoms 1 and 2 of its SMILES, and one step's rate isn't a film's etch rate. The functionals' values are def2-TZVPD single points by PySCF 2.15.1, in SMD water unless another continuum is named, on B3LYP-D4's structures, which a learned potential proposed, and with B3LYP-D4's vibrations. Any CCSD(T) is Psi4 1.11's DLPNO, with MP2's correction to the basis limit and ωB97M-V's solvation. The separate reactants are the cluster alone, and the etchant with its waters, each at 1 mol/L but for water, which is pure. Every method's barrier is along the path whose top is the lowest found by ωB97M-V, though it may start from a minimum beside that path, and every method's highest free energy is on that same path, which needn't be the lowest by the other methods. These calculations missed their check against measurements. ωB97M-V's barriers are 13 kJ/mol (17%) off on average for molecules in water, and order 49 of 53 clearly different pairs rightly, but its differences are about as far off as the measured ones are large. Against films' etch rates it's 27 kJ/mol (30%) off for Si, Ge and their compounds, and 44 (54%) too low for metals' oxides. It orders only 24 of 35 clear pairs of films rightly, and wrongly makes nitride faster than silica in dilute HF, and Ge slower than Si in H₂O₂."], "members": [{"member": "no further water molecules", "note": "Associative.", "ωB97M-V": 139.6, "PBE0-D3(BJ)": 135.9, "r²SCAN-D4": 130.5, "LC-ωPBE-D3(BJ)": 138.9, "CCSD(T)": 148.4, "ωB97M-V in C-PCM": 138.2}, {"member": "1 further water molecule", "note": "Associative.", "ωB97M-V": 106.5, "PBE0-D3(BJ)": 101.8, "r²SCAN-D4": 93.2, "LC-ωPBE-D3(BJ)": 105.1, "CCSD(T)": 115.0, "ωB97M-V in C-PCM": 108.1}, {"member": "2 further water molecules", "note": "Associative.", "ωB97M-V": 97.9, "PBE0-D3(BJ)": 91.2, "r²SCAN-D4": 82.4, "LC-ωPBE-D3(BJ)": 96.7, "CCSD(T)": 107.2, "ωB97M-V in C-PCM": 105.4}, {"member": "3 further water molecules", "note": "Associative.", "ωB97M-V": 93.1, "PBE0-D3(BJ)": 88.0, "r²SCAN-D4": 80.0, "LC-ωPBE-D3(BJ)": 92.5, "CCSD(T)": 101.2, "ωB97M-V in C-PCM": 98.7}, {"member": "4 further water molecules", "note": "Associative.", "ωB97M-V": 87.9, "PBE0-D3(BJ)": 82.4, "r²SCAN-D4": 72.8, "LC-ωPBE-D3(BJ)": 86.6, "CCSD(T)": 97.7, "ωB97M-V in C-PCM": 96.7}, {"member": "6 further water molecules", "note": "Associative.", "ωB97M-V": 79.3, "PBE0-D3(BJ)": 71.0, "r²SCAN-D4": 63.5, "LC-ωPBE-D3(BJ)": 75.1, "ωB97M-V in C-PCM": 87.0}], "agreement": {"margin": 4.0, "all methods": {"on_each_member's_sign": {"agree": 6, "disagree": 0}, "on_each_pair's_order": {"agree": 12, "disagree": 0, "too_close_to_tell": 3}}, "PBE0-D3(BJ) against ωB97M-V": {"on_each_member's_sign": {"agree": 6, "disagree": 0}, "on_each_pair's_order": {"agree": 14, "disagree": 0, "too_close_to_tell": 1}, "mean_difference": -5.67, "mean_absolute_difference_as_percent_of_the_mean_size": 5.6, "mean_absolute_difference_in_changes_between_members_as_percent_of_their_mean_size": 8.1}, "r²SCAN-D4 against ωB97M-V": {"on_each_member's_sign": {"agree": 6, "disagree": 0}, "on_each_pair's_order": {"agree": 14, "disagree": 0, "too_close_to_tell": 1}, "mean_difference": -13.6, "mean_absolute_difference_as_percent_of_the_mean_size": 13.6, "mean_absolute_difference_in_changes_between_members_as_percent_of_their_mean_size": 11.7}, "LC-ωPBE-D3(BJ) against ωB97M-V": {"on_each_member's_sign": {"agree": 6, "disagree": 0}, "on_each_pair's_order": {"agree": 15, "disagree": 0}, "mean_difference": -1.57, "mean_absolute_difference_as_percent_of_the_mean_size": 1.6, "mean_absolute_difference_in_changes_between_members_as_percent_of_their_mean_size": 5.6}, "ωB97M-V in C-PCM against ωB97M-V": {"on_each_member's_sign": {"agree": 6, "disagree": 0}, "on_each_pair's_order": {"agree": 13, "disagree": 0, "too_close_to_tell": 2}, "mean_difference": 4.97, "mean_absolute_difference_as_percent_of_the_mean_size": 5.4, "mean_absolute_difference_in_changes_between_members_as_percent_of_their_mean_size": 19.7}, "CCSD(T) against ωB97M-V": {"on_each_member's_sign": {"agree": 5, "disagree": 0}, "on_each_pair's_order": {"agree": 9, "disagree": 0, "too_close_to_tell": 1}, "mean_difference": 8.9, "mean_absolute_difference_as_percent_of_the_mean_size": 8.5, "mean_absolute_difference_in_changes_between_members_as_percent_of_their_mean_size": 3.6}}}, {"quantity": "the path's highest free energy above the separate reactants at 25 °C, in kJ/mol", "methods_and_checks": ["Each cluster is a free molecule, whose name gives the bond that breaks after a dash, or as atoms 1 and 2 of its SMILES, and one step's rate isn't a film's etch rate. The functionals' values are def2-TZVPD single points by PySCF 2.15.1, in SMD water unless another continuum is named, on B3LYP-D4's structures, which a learned potential proposed, and with B3LYP-D4's vibrations. Any CCSD(T) is Psi4 1.11's DLPNO, with MP2's correction to the basis limit and ωB97M-V's solvation. The separate reactants are the cluster alone, and the etchant with its waters, each at 1 mol/L but for water, which is pure. Every method's barrier is along the path whose top is the lowest found by ωB97M-V, though it may start from a minimum beside that path, and every method's highest free energy is on that same path, which needn't be the lowest by the other methods. These calculations missed their check against measurements. ωB97M-V's barriers are 13 kJ/mol (17%) off on average for molecules in water, and order 49 of 53 clearly different pairs rightly, but its differences are about as far off as the measured ones are large. Against films' etch rates it's 27 kJ/mol (30%) off for Si, Ge and their compounds, and 44 (54%) too low for metals' oxides. It orders only 24 of 35 clear pairs of films rightly, and wrongly makes nitride faster than silica in dilute HF, and Ge slower than Si in H₂O₂."], "members": [{"member": "no further water molecules", "ωB97M-V": 139.6, "PBE0-D3(BJ)": 135.9, "r²SCAN-D4": 130.5, "LC-ωPBE-D3(BJ)": 138.9, "CCSD(T)": 148.4, "ωB97M-V in C-PCM": 138.2}, {"member": "1 further water molecule", "ωB97M-V": 106.5, "PBE0-D3(BJ)": 101.8, "r²SCAN-D4": 93.2, "LC-ωPBE-D3(BJ)": 105.1, "CCSD(T)": 115.0, "ωB97M-V in C-PCM": 108.1}, {"member": "2 further water molecules", "ωB97M-V": 97.9, "PBE0-D3(BJ)": 91.2, "r²SCAN-D4": 82.4, "LC-ωPBE-D3(BJ)": 96.7, "CCSD(T)": 107.2, "ωB97M-V in C-PCM": 105.4}, {"member": "3 further water molecules", "ωB97M-V": 93.1, "PBE0-D3(BJ)": 88.0, "r²SCAN-D4": 80.0, "LC-ωPBE-D3(BJ)": 92.5, "CCSD(T)": 101.2, "ωB97M-V in C-PCM": 98.7}, {"member": "4 further water molecules", "ωB97M-V": 87.9, "PBE0-D3(BJ)": 82.4, "r²SCAN-D4": 72.8, "LC-ωPBE-D3(BJ)": 86.6, "CCSD(T)": 97.7, "ωB97M-V in C-PCM": 96.7}, {"member": "6 further water molecules", "ωB97M-V": 79.3, "PBE0-D3(BJ)": 70.9, "r²SCAN-D4": 61.3, "LC-ωPBE-D3(BJ)": 75.1, "ωB97M-V in C-PCM": 87.0}], "agreement": {"margin": 4.0, "all methods": {"on_each_member's_sign": {"agree": 6, "disagree": 0}, "on_each_pair's_order": {"agree": 12, "disagree": 0, "too_close_to_tell": 3}}, "PBE0-D3(BJ) against ωB97M-V": {"on_each_member's_sign": {"agree": 6, "disagree": 0}, "on_each_pair's_order": {"agree": 14, "disagree": 0, "too_close_to_tell": 1}, "mean_difference": -5.68, "mean_absolute_difference_as_percent_of_the_mean_size": 5.6, "mean_absolute_difference_in_changes_between_members_as_percent_of_their_mean_size": 8.3}, "r²SCAN-D4 against ωB97M-V": {"on_each_member's_sign": {"agree": 6, "disagree": 0}, "on_each_pair's_order": {"agree": 14, "disagree": 0, "too_close_to_tell": 1}, "mean_difference": -14.0, "mean_absolute_difference_as_percent_of_the_mean_size": 13.9, "mean_absolute_difference_in_changes_between_members_as_percent_of_their_mean_size": 14.8}, "LC-ωPBE-D3(BJ) against ωB97M-V": {"on_each_member's_sign": {"agree": 6, "disagree": 0}, "on_each_pair's_order": {"agree": 15, "disagree": 0}, "mean_difference": -1.57, "mean_absolute_difference_as_percent_of_the_mean_size": 1.6, "mean_absolute_difference_in_changes_between_members_as_percent_of_their_mean_size": 5.6}, "ωB97M-V in C-PCM against ωB97M-V": {"on_each_member's_sign": {"agree": 6, "disagree": 0}, "on_each_pair's_order": {"agree": 13, "disagree": 0, "too_close_to_tell": 2}, "mean_difference": 4.97, "mean_absolute_difference_as_percent_of_the_mean_size": 5.4, "mean_absolute_difference_in_changes_between_members_as_percent_of_their_mean_size": 19.7}, "CCSD(T) against ωB97M-V": {"on_each_member's_sign": {"agree": 5, "disagree": 0}, "on_each_pair's_order": {"agree": 9, "disagree": 0, "too_close_to_tell": 1}, "mean_difference": 8.9, "mean_absolute_difference_as_percent_of_the_mean_size": 8.5, "mean_absolute_difference_in_changes_between_members_as_percent_of_their_mean_size": 3.6}}}]}